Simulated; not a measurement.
{"formula": "Ra2Cu2NpSe5", "space_group": "C2/m", "property": "effective masses", "method": {"name": "r²SCAN+rVV10 without spin–orbit coupling or phonons, as the bare bands' conductivity masses, averaged over each edge's carriers at 300 K", "program": "The DFT code and BoltzTraP2 26.3.1", "known_error": "We have no test on magnets or on bands as narrow as its electrons', whose masses depend strongly on the functional, and whose real carriers often hop as small polarons."}, "notes": ["A carrier's mass is the harmonic mean over directions.", "The distance to the next band is the least at one k-point, among the states within 0.1 eV of the edge.", "The moments are held in their order, which a real crystal may have lost at 300 K. Another order, even of nearly the same energy, can halve or double a heavy mass.", "Values are capped at 50 mₑ. A heavier mass is only rough, and the interpolation's noise can make it far too light.", "In reality an actinide's 5f bands are much changed by spin–orbit coupling and by correlation, which are left out, so the figures for any edge that is made of them are only a rough guide.", "The remaining notes are on the crystal's structure and ground state.", "Nearly all the compounds of Ra from which the hull is built are copies of like elements' compounds, so a missing competing phase is likelier than usual.", "A partly filled 5f shell has several states in r²SCAN, and a calculation can end in one that is up to 0.1 eV per atom above the lowest, with another gap and another ranking of the magnetic orders.", "The ground state's moments on neptunium are the spins alone, without the orbital moments that spin–orbit coupling brings. The real moments on neptunium, and their order, may be quite different, or they may vanish.", "r²SCAN puts the filled 5f levels of neptunium too high and the empty ones too low, so the real gap may be much wider than r²SCAN's.", "r²SCAN+rVV10 can choose the wrong magnetic order, or give one to a crystal that really has none."], "caution": "Some of these results are doubtful; see the notes after them.", "values": {"electron_mass_mₑ": 6.8, "electron_masses_by_direction_mₑ": {"along b": 2.4, "at 20° from the normal to the ab plane": "over 50", "at 5° from [10−1]": "over 50"}, "electron_density_of_states_mass_mₑ": 7.3, "effective_density_of_conduction_states_at_300_K_per_cm3": 5e+20, "distance_to_the_next_conduction_band_of_its_spin_eV": 0.04, "hole_mass_mₑ": 1.2, "hole_masses_by_direction_mₑ": {"along b": 0.55, "at 3° from a": 1.6, "at 3° from the normal to the ab plane": 6.5}, "hole_density_of_states_mass_mₑ": 1.5, "effective_density_of_valence_states_at_300_K_per_cm3": 4.8e+19, "distance_to_the_next_valence_band_of_its_spin_eV": 0.03}, "structure": {"cell": {"a": 14.372, "b": 4.259, "c": 9.731, "beta": 115.62}, "sites": [["Ra", "4i", 0.1775, 0, 0.7003], ["Cu", "4i", 0.4506, 0, 0.7097], ["Np", "2a", 0, 0, 0], ["Se", "2d", 0, 0.5, 0.5], ["Se", "4i", 0.1415, 0, 0.3083], ["Se", "4i", 0.3868, 0, 0.0608]], "relaxed_in": "r²SCAN+rVV10", "starting_structure": "a guess, made by putting other elements into another crystal's structure, with its cell estimated from like compounds, by learned potentials and a fit to DFT's volumes"}, "ground_state": {"method": "r²SCAN+rVV10", "program": "dft", "energy_above_hull_meV_per_atom": 0, "magnetic_order": "antiferromagnetic"}, "notes_on_the_results": {"notes": ["Electrons: 2.37 mₑ along b, 64 at 20° from the normal to the ab plane and 520 at 5° from [10−1], with a harmonic mean of 6.84. Their density-of-states mass, with all bands and valleys, is 7.34 mₑ. At the edge's own wavevector, the next band of its spin lies 0.17 eV higher. Among the states within 0.1 eV of the edge, that vertical distance falls to about 0.04 eV.", "The gap of these bands, 0.45 eV, is well under HSE06's, 1.15, so their edges may be other states than the real ones, or have other shapes.", "The magnetic cell is twice as large as the crystal's primitive cell. That folds the bands, so the next band can be the same one, brought from another wavevector.", "The remaining notes are on the crystal's structure and ground state.", "The ground state's band edges weren't searched for again with spin–orbit coupling, so its gap with that may be too wide."]}, "run_times": {"this_property": ["r²SCAN+rVV10 single point with band energies, 5 runs (20 atoms, 96 k-points, spin-polarised): from 14 min to 21 min (both of those: bands at 320 k-points) on 32 vCPUs (Intel Xeon), summing to 84 min.", "BoltzTraP2, band interpolation and Boltzmann transport (20 atoms, 16 bands, 497 irreducible k-points): 7 s on 4 vCPUs (Intel Xeon).", "Together these used 45 vCPU-hours."]}}